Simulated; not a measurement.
{"formula": "Sr4RhTaO8", "space_group": "Cmmm", "property": "orbital make-up of the electronic states", "method": {"name": "r²SCAN, with Löwdin's projections of the states", "program": "our DFT code", "known_error": "In our tests on 61 crystals, our DFT code and VASP agreed within 0.05 eV on a centre and 1 point on a share nine times in ten, but another choice of orbitals often changes a share by 10 to 60% of itself, and typically moves a centre by 0.1 eV, or by 0.3 for an early metal's d and 0.7 for a metal's p."}, "notes": ["Our DFT code projects the states on free atoms' orbitals, made orthogonal by Löwdin's method, and our own script averages over energy, so counts and shares are approximate.", "A shell's centre is the mean energy of the middle 80% of its filled states, over all its element's atoms, and its marks are the means around their 10% and 90% points. Its count includes its share of the bonds, so a formally empty shell has one too.", "What a shell has below the lowest energy that is counted, as in the 2s bands of N, O and F, is left out, so its count can be short.", "Energies are from the valence-band top, and states are counted down to −12 eV. A shell may have gaps between its marks, so its centre is a mean and needn't be a level. Weight in a distant band can pull a mark far out, and the centre too.", "The shares of the highest filled and the lowest empty state are means over any states that are degenerate with them. Those within 0.3 eV can differ, since a flatter band nearby can outweigh that state.", "The rest of the states lies in shells that aren't named, such as most elements' outer s, or in no orbital, as between the atoms. Most metals' empty p shells aren't projected on, so their neighbours' counts and shares take in part of that weight.", "The empty d shell of Sr is projected on for the shares, and not for the counts.", "The d shell of Sr is wide enough to take in part of the neighbours' states, so its weight in the filled states can be too high.", "These states are calculated without spin–orbit coupling, which would split Ta 5d.", "The remaining notes are on the crystal's structure and ground state.", "In our tests on compounds of Rh, Ir, Pd, Pt or Au with oxygen or a halogen, the gap in r²SCAN was typically 30 to 50% narrower than HSE06's, which may itself be too wide."], "values": {"filled_shells": {"Rh 4d": {"electrons_per_atom": 7.2, "centre_eV": -2.47, "lower_mark_eV": -6.1, "upper_mark_eV": -0.2}, "Ta 5d": {"electrons_per_atom": 2.5, "centre_eV": -5.25, "lower_mark_eV": -6.8, "upper_mark_eV": -3.0}, "O 2p": {"electrons_per_atom": 5.1, "centre_eV": -3.45, "lower_mark_eV": -5.9, "upper_mark_eV": -1.6}}, "shares_within_0.3_eV_of_the_valence_band_top_percent": {"Rh 4d": 58, "O 2p": 36, "Sr 4d": 4, "Ta 5d": 1, "the rest": 2}, "shares_within_0.3_eV_of_the_conduction_band_bottom_percent": {"Rh 4d": 61, "O 2p": 14, "Ta 5d": 12, "Sr 4d": 1, "the rest": 13}, "shares_of_the_highest_filled_state_percent": {"Rh 4d": 61, "O 2p": 37, "Sr 4d": 1, "the rest": 1}, "shares_of_the_lowest_empty_state_percent": {"Rh 4d": 62, "Ta 5d": 13, "O 2p": 10, "Sr 4d": 1, "the rest": 14}}, "structure": {"cell": {"a": 5.574, "b": 12.697, "c": 5.568}, "sites": [["Sr", "4i", 0, 0.3524, 0], ["Sr", "4j", 0, 0.1453, 0.5], ["Rh", "2a", 0, 0, 0], ["Ta", "2c", 0.5, 0, 0.5], ["O", "4i", 0, 0.1642, 0], ["O", "4j", 0, 0.34, 0.5], ["O", "8o", 0.2529, 0, 0.2539]], "relaxed_in": "r²SCAN", "starting_structure": "a guess, made by putting other elements into another crystal's structure, and relaxing or resizing it with learned potentials"}, "ground_state": {"method": "r²SCAN", "program": "our DFT code", "energy_above_hull_meV_per_atom": 0, "magnetic_order": "none"}, "run_times": {"this_property": ["Our DFT code, r²SCAN single point with density of states, 2 runs (14 atoms, 5×5×5 k-mesh, 1,210-point k-mesh for the density of states): 18 to 21 s each on 16 vCPUs (AMD EPYC).", "Of these, the runs added for the analysis of the shells (methods run: r²SCAN) used 4.8 vCPU-minutes.", "Of these, the runs added for the analysis of the band edges (methods run: r²SCAN) used 5.6 vCPU-minutes.", "A calculation may also rest on runs that weren't added for it."]}}